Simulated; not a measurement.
{"formula": "AgPtF5", "space_group": "C2/c", "property": "elastic stiffness", "method": {"name": "r²SCAN, from the stresses under strains of about 1% with the atoms relaxed, at 0 K", "program": "dft", "known_error": "In our tests of r²SCAN on semiconductors and insulators without moments, the bulk modulus was typically 6% from the measured one (167 crystals), and the shear modulus 4%, mostly too high (57)."}, "notes": ["The constants are the independent ones, in Voigt's notation, with x along a and y in the plane of a and b.", "The first three moduli are a polycrystal's, as Hill's means of Reuss's and Voigt's bounds, and they give the sound speeds and the Debye temperature. The hydrostatic bulk modulus is a single crystal's, in the limit of zero pressure. The minimum conductivity is Cahill's estimate of what vibrations alone would carry in the same solid fully disordered, at high temperature, and isn't the crystal's.", "An elastically stable crystal can still have unstable vibrations.", "The values leave out spin–orbit coupling.", "The remaining notes are on the crystal's structure and ground state.", "r²SCAN puts Cu's and Ag's filled d levels too high, so such a compound's gap is typically 1 to 2 eV too narrow, and can close."], "structure": {"cell": {"a": 8.713, "b": 9.872, "c": 6.387, "beta": 126.97}, "sites": [["Ag", "4e", 0, 0.1294, 0.25], ["Pt", "4c", 0.25, 0.25, 0], ["F", "4e", 0, 0.66, 0.25], ["F", "8f", 0.1381, 0.0827, 0.0117], ["F", "8f", 0.2436, 0.3028, 0.2881]], "relaxed_in": "r²SCAN", "starting_structure": "a guess, made by putting other elements into another crystal's structure, and relaxing or resizing it with learned potentials"}, "values": {"bulk_modulus_GPa": 37.6, "shear_modulus_GPa": 13.9, "young_modulus_GPa": 37.0, "poisson_ratio": 0.34, "elastically_stable": true, "elastic_constants_GPa": {"C11": 66.9, "C12": 21.3, "C13": 46.3, "C22": 40.7, "C23": 23.9, "C33": 75.8, "C44": 10.7, "C55": 27.7, "C66": 8.4, "C15": 2.1, "C25": -3.3, "C35": 5.6, "C46": 2.2}, "density_g_per_cm3": 6.02, "hydrostatic_bulk_modulus_GPa": 34.4, "bulk_modulus_bounds_GPa": [34.4, 40.7], "shear_modulus_bounds_GPa": [12.2, 15.5], "universal_anisotropy_index": 1.5, "bulk_over_shear_modulus": 2.71, "young_moduli_along_x_y_z_GPa": [37.3, 31.1, 40.3], "linear_compressibilities_along_x_y_z_per_TPa": [6.74, 19.5, 2.84], "longitudinal_sound_speed_km_per_s": 3.05, "transverse_sound_speed_km_per_s": 1.52, "mean_sound_speed_km_per_s": 1.7, "debye_temperature_K": 202, "minimum_lattice_thermal_conductivity_W_per_m_K": 0.54}, "ground_state": {"method": "r²SCAN", "program": "dft", "energy_above_hull_meV_per_atom": 0, "magnetic_order": "none"}, "run_times": {"this_property": ["r²SCAN relaxation in a fixed cell for the elastic constants, 9 runs (14 atoms, 252 k-points): from 11 s (1 step) to 46 s (4 steps) on 16 vCPUs (AMD EPYC), summing to 4.6 min."]}}